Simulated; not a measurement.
{"series": "Adsorption of the hydrides of Ge, As, Se and Br on 4H-SiC(0001), with one H on each top Si atom", "what_changes": "the element", "about": "These values are gathered from the members' own records, and the series may have further members that aren't given here. A pair of members is compared in the methods that have both. The methods disagree on it if two put it in opposite orders, each by more than any stated margin, and it's otherwise too close to tell if one is within that margin. Signs are counted likewise. A percentage is null where the mean size is within the margin. Agreement between methods doesn't show that they're right.", "quantities": [{"quantity": "adsorption energy, in eV", "methods_and_checks": ["Plane-wave PAW DFT, with one adsorbate in a periodic slab's cell. A learned potential proposed the poses, r²SCAN+rVV10 relaxed the best, and the other functionals took its lowest structure, which they relaxed again on metals and left as it was elsewhere, so another form may be lower in them. Each value is for the lowest structure found in which the adsorbate stays whole, counted from the clean slab and the free adsorbate, and is negative for binding. A member that reacted in every start, or in effect in its lowest structure, is missing. Reactions weren't searched for and no barrier was calculated, so a member with no remark on a lower product may be only metastable too. Members can also differ in their cell, as each one's coverage shows, and unlike surfaces in their slab's thickness and in how fully they're ended."], "members": [{"member": "GeH4", "note": "1.0 per nm²; no bond to the surface; its class is unchecked against measurements", "r²SCAN+rVV10": -0.13, "rev-vdW-DF2": -0.14, "RPBE-D3": -0.16, "HSE06-D3": -0.23, "ωB97M-V": -0.18}, {"member": "AsH3", "note": "1.0 per nm²; no bond to the surface; its class is unchecked against measurements", "r²SCAN+rVV10": -0.13, "rev-vdW-DF2": -0.14, "RPBE-D3": -0.16, "HSE06-D3": -0.23, "ωB97M-V": -0.17}, {"member": "HBr", "note": "1.0 per nm²; no bond to the surface; its class is unchecked against measurements", "r²SCAN+rVV10": -0.13, "rev-vdW-DF2": -0.13, "RPBE-D3": -0.15, "HSE06-D3": -0.2, "ωB97M-V": -0.14}], "agreement": {"margin": 0.05, "all methods": {"on_each_member's_sign": {"agree": 3, "disagree": 0}, "on_each_pair's_order": {"agree": 0, "disagree": 0, "too_close_to_tell": 3}}, "rev-vdW-DF2 against r²SCAN+rVV10": {"on_each_member's_sign": {"agree": 3, "disagree": 0}, "on_each_pair's_order": {"agree": 0, "disagree": 0, "too_close_to_tell": 3}, "mean_difference": -0.00667, "mean_absolute_difference_as_percent_of_the_mean_size": 5.1, "mean_absolute_difference_in_changes_between_members_as_percent_of_their_mean_size": null}, "RPBE-D3 against r²SCAN+rVV10": {"on_each_member's_sign": {"agree": 3, "disagree": 0}, "on_each_pair's_order": {"agree": 0, "disagree": 0, "too_close_to_tell": 3}, "mean_difference": -0.0267, "mean_absolute_difference_as_percent_of_the_mean_size": 20.5, "mean_absolute_difference_in_changes_between_members_as_percent_of_their_mean_size": null}, "HSE06-D3 against r²SCAN+rVV10": {"on_each_member's_sign": {"agree": 3, "disagree": 0}, "on_each_pair's_order": {"agree": 0, "disagree": 0, "too_close_to_tell": 3}, "mean_difference": -0.09, "mean_absolute_difference_as_percent_of_the_mean_size": 69.2, "mean_absolute_difference_in_changes_between_members_as_percent_of_their_mean_size": null}, "ωB97M-V against r²SCAN+rVV10": {"on_each_member's_sign": {"agree": 3, "disagree": 0}, "on_each_pair's_order": {"agree": 0, "disagree": 0, "too_close_to_tell": 3}, "mean_difference": -0.0333, "mean_absolute_difference_as_percent_of_the_mean_size": 25.6, "mean_absolute_difference_in_changes_between_members_as_percent_of_their_mean_size": null}}}]}